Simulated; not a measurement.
{"property": "energy of slip along a plane", "host": "ZnS", "host_structure": "wurtzite", "slip": "slip by 1/3[1 -1 0 0] on (0 0 0 1), in the glide set", "series": ["The slip by 1/3[1 -1 0 0] on (0 0 0 1), in the glide set in wurtzite crystals", "Slip in wurtzite ZnS"], "definition": "It's the generalised stacking-fault energy: the excess over the perfect crystal, for each unit of area, as the crystal above a plane slips on that below. Its highest value is the unstable fault energy, and isn't a dislocation's Peierls barrier. On the straight path the atoms and the cell relax only along the normal. No atom relaxes along the vector, and the plane keeps its smallest cell, so a lower route may exist. Where the plane has unlike gaps between its layers of atoms, the curve is for one of them, which the structure shows.", "method": "r²SCAN, with plane waves and PAW, in a leaning periodic cell of 16 atoms with no vacuum, and one slip plane in its 25 Å. The learned potential PET-MAD mapped 99 shifts, up to 0.8 Å to either side of the straight path. It found no route over 4% lower, and r²SCAN's top fell by under 2% when it was shaken and freed sideways. The plane waves faded out smoothly about a cutoff of 360 eV, with Gaussian smearing of 0.05 eV, and energies are taken to zero width. It was relaxed on 7×7×1 k-points, and its energy is on 12×12×1. The DFT code's search for lower electronic states ran on each final structure, and included magnetic ones. HSE06, PBEsol and LDA repeated the highest points and the end as single points on r²SCAN's structures, at 300, 300 and 300 eV. The structures were scaled by 0.994 for PBEsol and 0.983 for LDA, which brings the pure host to that functional's own volume. HSE06 took the coarser mesh, and its energies add r²SCAN's change from that to the finer one. There is no spin–orbit coupling, and no vibration or temperature. Neighbours are listed out to 2.85 Å, or to 1.22 times the nearest one's distance if that is more.", "known_errors": "The energy of slip hasn't been checked against measurements. Cells half as long again moved six curves' tops by 0.3% on average. A search on a wider grid, with about four times the points, found no lower unbroken path for any of 20 curves drawn at random.", "geometry_r2SCAN": {"vector_in_the_printed_cells_ang": [0.0, 2.198, 0.0], "its_length_ang": 2.198, "gap_between_the_atomic_planes_ang": 0.785}, "straight_path": {"highest_energy_mJ_per_m2": {"r2SCAN": 770, "HSE06": 772, "PBEsol": 800, "LDA": 876}, "agreement": "The methods agree on the sign. They span 106, or 13% of their mean size.", "its_share_of_the_vector": 0.5, "steepest_slope_r2SCAN_GPa": 11.68, "curve_r2SCAN": {"share_of_the_vector": [0.1, 0.2, 0.3, 0.4, 0.5, 0.6, 0.7, 0.8, 0.9, 1.0], "energy_mJ_per_m2": [137, 387, 600, 728, 770, 727, 597, 381, 127, -13.5], "restoring_stress_GPa": [10.47, 11.18, 7.85, 3.82, -0.02, -3.88, -7.97, -11.37, -10.66, 0.0], "expansion_along_the_normal_ang": [0.04, 0.11, 0.18, 0.22, 0.24, 0.22, 0.17, 0.1, 0.02, -0.02], "gap_on_the_mesh_eV": [2.99, 2.75, 2.54, 2.42, 2.37, 2.41, 2.53, 2.72, 2.96, 3.06], "shortest_distance_across_the_plane_ang": ["S–Zn 2.26", "S–Zn 2.22", "S–Zn 2.20", "S–Zn 2.19", "S–Zn 2.19", "S–Zn 2.19", "S–Zn 2.20", "S–Zn 2.22", "S–Zn 2.25", "S–Zn 2.33"]}, "at_the_highest_point_r2SCAN": {"on_the_coarser_mesh_mJ_per_m2": 770, "nearest_inequivalent_atoms": [{"element": "S", "height_ang": -3.64, "neighbours_ang": "1 Zn at 2.326, 3 Zn at 2.335", "bader_charge_e": -0.97}, {"element": "Zn", "height_ang": -2.85, "neighbours_ang": "1 S at 2.313, 3 S at 2.335", "bader_charge_e": 0.99}, {"element": "S", "height_ang": -0.54, "neighbours_ang": "2 Zn at 2.188, 1 Zn at 2.313", "bader_charge_e": -0.97}, {"element": "Zn", "height_ang": 0.54, "neighbours_ang": "2 S at 2.188, 1 S at 2.298", "bader_charge_e": 0.95}, {"element": "S", "height_ang": 2.84, "neighbours_ang": "1 Zn at 2.298, 3 Zn at 2.337", "bader_charge_e": -0.97}, {"element": "Zn", "height_ang": 3.63, "neighbours_ang": "1 S at 2.327, 3 S at 2.337", "bader_charge_e": 0.97}], "cell_ang": [[3.807, 0.0, 0.0], [1.903, 3.297, 0.0], [0.0, 1.099, 25.221]], "atoms_ang": ["Zn 1.903 1.099 0.318", "S 1.903 1.099 2.644", "Zn 3.807 2.198 3.442", "S 3.807 2.198 5.769", "Zn 1.903 1.099 6.567", "S 1.903 1.099 8.894", "Zn 3.807 2.198 9.682", "S 3.807 2.198 11.994", "Zn 1.903 2.198 13.073", "S 1.903 2.198 15.371", "Zn 3.807 3.297 16.164", "S 3.807 3.297 18.491", "Zn 1.903 2.198 19.290", "S 1.903 2.198 21.616", "Zn 3.807 3.297 22.414", "S 3.807 3.297 24.741"]}}, "energy_at_the_straight_path's_end_mJ_per_m2": {"r2SCAN": -13.5, "HSE06": -6.7, "PBEsol": -14.3, "LDA": -18.4}, "perfect_crystal_r2SCAN": {"space_group": "P6_3mc (186)", "unstrained_cell_to_which_the_indices_refer": {"a_ang": 3.807, "b_ang": 3.807, "c_ang": 6.246, "alpha": 90.0, "beta": 90.0, "gamma": 120.0}, "bulk_modulus_at_fixed_shape_and_sites_GPa": 78, "unstrained_gap_eV": 2.78, "atoms": [{"element": "Zn", "neighbours_ang": "4 S at 2.335", "bader_charge_e": 0.98}, {"element": "S", "neighbours_ang": "4 Zn at 2.335", "bader_charge_e": -0.98}]}, "run_times": ["r²SCAN relaxation of the perfect crystal, in the DFT code (4 atoms): 10 s on 8 vCPUs (AMD EPYC).", "a search of paths of slip on the learned potential PET-MAD (8 atoms): 26 s on 16 vCPUs (Intel Xeon).", "r²SCAN single points of the perfect crystal, in the DFT code (16 atoms): 31 s on 8 vCPUs (AMD EPYC 9755).", "r²SCAN relaxations and single points along a slip, in the DFT code, 2 runs (16 atoms): 80 to 342 s each on 16 vCPUs (Intel Xeon).", "HSE06 single points on r²SCAN's structures, in the DFT code (16 atoms): 158 s on 16 vCPUs (AMD EPYC 9755).", "PBEsol search for the perfect crystal's volume, in the DFT code (4 atoms): 4 s on 8 vCPUs (AMD EPYC).", "PBEsol single points on r²SCAN's structures, in the DFT code (16 atoms): 39 s on 16 vCPUs (AMD EPYC 9755).", "LDA search for the perfect crystal's volume, in the DFT code (4 atoms): 4 s on 8 vCPUs (AMD EPYC).", "LDA single points on r²SCAN's structures, in the DFT code (16 atoms): 24 s on 16 vCPUs (Intel Xeon)."]}